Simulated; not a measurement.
{"formula": "Ga2AlSb3", "space_group": "I-4m2", "property": "Seebeck coefficient against doping and temperature", "of": {"carriers": "holes"}, "method": {"name": "Boltzmann equation at a constant relaxation time, on r²SCAN's bands with spin–orbit coupling and without rVV10", "program": "The DFT code and BoltzTraP2 26.3.1", "known_error": "In our tests on 18 doped crystals with gaps under 1 eV in r²SCAN, it missed 76 measured coefficients by 24 μV/K in the median, and nine in ten by under 100. Our checks add no k-points between the lines that a note describes, so a value can occasionally be off by several times what they show, above all where many bands cross near an edge, as in a supercell."}, "notes": ["Each mass is that of one parabolic band with as many holes and the same conductivity or Seebeck coefficient. Those are of the holes alone, and count the undoped crystal's own among them.", "The values without an axis are for grains of all orientations side by side.", "While one sign of carrier conducts, the coefficient depends on how the relaxation time changes with energy, and not on its length. The second set of values has scattering in proportion to the density of states, which in doped crystals missed measurements by more, nearly always falling short, and sometimes had the wrong sign.", "Doping only moves the Fermi level in the static crystal's bands, which is crude at 10²¹ per cm³. Phonon drag and polarons are left out, and whether the crystal can be so doped or so heated isn't calculated.", "The remaining notes are on the crystal's structure and ground state.", "Without spin–orbit coupling, a narrow gap in r²SCAN+rVV10 of a compound of Sb, Te, Hg or Tl can be too wide as well as too narrow.", "With spin–orbit coupling a gap in r²SCAN+rVV10 is usually too narrow, so it needn't be nearer the real one than the gap without."], "caution": "Some of these results are doubtful; see the notes after them.", "structure": {"cell": {"a": 4.329, "c": 18.37}, "sites": [["Ga", "4e", 0, 0, 0.3328], ["Al", "2a", 0, 0, 0], ["Sb", "2c", 0, 0.5, 0.25], ["Sb", "4f", 0, 0.5, 0.584]], "relaxed_in": "r²SCAN+rVV10", "starting_structure": "a guess, made by putting other elements into another crystal's structure, and relaxing or resizing it with learned potentials"}, "values": {"net_doping_per_cm3": [1e+18, 1e+19, 1e+20, 1e+21], "seebeck_coefficient_microvolt_per_K": {"300 K": [400, 211, 73, null], "600 K": [496, 305, 137, 52], "900 K": [141, 359, 189, 76]}, "seebeck_coefficient_with_scattering_by_density_of_states_microvolt_per_K": {"300 K": [339, 159, 36, null], "600 K": [425, 241, 79, 16], "900 K": [null, 281, 119, 25]}, "seebeck_coefficient_by_axis_microvolt_per_K": {"a": {"300 K": [400, 211, 73, null], "600 K": [496, 305, 137, 54], "900 K": [114, 358, 190, 79]}, "c": {"300 K": [400, 210, 73, null], "600 K": [496, 304, 137, 49], "900 K": [200, 360, 188, 70]}}, "conductivity_over_relaxation_time_1e18_per_ohm_m_s": {"300 K": [0.089, 0.87, 7.8, null], "600 K": [0.082, 0.81, 7.5, 58], "900 K": [0.15, 0.76, 7.1, 57]}, "conductivity_over_relaxation_time_by_axis_1e18_per_ohm_m_s": {"a": {"300 K": [0.088, 0.87, 7.8, null], "600 K": [0.082, 0.81, 7.5, 59], "900 K": [0.15, 0.76, 7.2, 58]}, "c": {"300 K": [0.089, 0.88, 7.8, null], "600 K": [0.082, 0.81, 7.5, 58], "900 K": [0.14, 0.76, 7.1, 56]}}, "undoped_seebeck_coefficient_microvolt_per_K": {"300 K": -627, "600 K": -304, "900 K": -215}, "undoped_seebeck_coefficient_with_scattering_by_density_of_states_microvolt_per_K": {"300 K": -1040, "600 K": -436, "900 K": -230}, "undoped_seebeck_coefficient_by_axis_microvolt_per_K": {"a": {"300 K": -661, "600 K": -336, "900 K": -242}, "c": {"300 K": null, "600 K": -225, "900 K": -148}}, "undoped_conductivity_over_relaxation_time_1e18_per_ohm_m_s": {"300 K": 3.6e-06, "600 K": 0.008, "900 K": 0.15}, "undoped_conductivity_over_relaxation_time_by_axis_1e18_per_ohm_m_s": {"a": {"300 K": 3.8e-06, "600 K": 0.0085, "900 K": 0.16}, "c": {"300 K": null, "600 K": 0.007, "900 K": 0.13}}, "undoped_carriers_of_each_sign_per_cm3": {"300 K": 10000000000000.0, "600 K": 3.2e+16, "900 K": 6.6e+17}, "fermi_level_below_the_valence_band_top_eV": {"300 K": [-0.05, 0.02, 0.15, null], "600 K": [-0.16, -0.04, 0.13, 0.5], "900 K": [-0.28, -0.12, 0.1, 0.48]}, "conductivity_mass_in_electron_masses": {"300 K": [0.32, 0.32, 0.36, null], "600 K": [0.34, 0.35, 0.38, 0.48], "900 K": [0.37, 0.37, 0.4, 0.49]}, "seebeck_mass_in_electron_masses": {"300 K": [0.48, 0.49, 0.54, null], "600 K": [0.53, 0.53, 0.58, 0.88], "900 K": [0.58, 0.59, 0.63, 0.87]}, "highest_power_factor_over_relaxation_time_1e10_W_per_m_K2_s": {"300 K": null, "600 K": 16, "900 K": 33}, "doping_at_that_power_factor_per_cm3": {"300 K": null, "600 K": 8e+20, "900 K": 8e+20}, "seebeck_coefficient_at_that_power_factor_microvolt_per_K": {"300 K": null, "600 K": 57, "900 K": 84}, "with_a_coefficient_of_at_least_100_microvolt_per_K": {"highest_power_factor_over_relaxation_time_1e10_W_per_m_K2_s": {"600 K": 15, "900 K": 33}, "doping_at_that_power_factor_per_cm3": {"600 K": 2e+20, "900 K": 5e+20}, "seebeck_coefficient_at_that_power_factor_microvolt_per_K": {"600 K": 101, "900 K": 100}}, "gap_of_these_bands_eV": 0.64}, "ground_state": {"method": "r²SCAN+rVV10", "program": "dft", "energy_above_hull_meV_per_atom": 3, "magnetic_order": "none"}, "notes_on_the_results": {"notes": ["The undoped crystal's own electrons and holes change the coefficient by 10 μV/K or more up to 10¹⁹ per cm³ at 900 K, and the second set's often at heavier doping and lower temperature too. Those values hang on the gap, and on giving electrons and holes the same relaxation time. r²SCAN usually makes a gap too narrow. HSE06 gives these bands a gap of 0.96 eV.", "The bands have a gap of 0.64 eV, against a gap of 0.85 eV without spin–orbit coupling.", "Within 0.3 eV of their top, the valence bands have maxima at Γ (one valley, shared by 2 bands).", "The sums count the calculated bands' states within 1.2 eV of the band edges, with BoltzTraP2's limit on the Fermi function's argument (fd._FD_XMAX) set to 60. For the second set, our script finds the mean squared velocity at each energy in bins of 0.005 meV, on up to eight randomly shifted k-meshes.", "BoltzTraP2 interpolated the bands from 869 k-points that symmetry leaves distinct, and misses further points near the edges by about 1 meV. The crystal's lattice planes lie up to 9.2 Å apart, so each k-point near a band edge was put on a line of 12 across the zone, at right angles to those planes. As a check, the sums were repeated with lines of half as many, and with a Fourier series that is smoother from one line to the next, each time with other random shifts. That changes the given tables of Seebeck coefficients and conductivities by 5% or less, with a coefficient's size taken as at least 86 μV/K and at most 500. Any that it changes by over 5%, or doesn't give, is null, as is an axis's coefficient wherever its conductivity is. So is any mass or power factor that rests on one, or itself changes by over 10%, or whose best doping isn't settled.", "The undoped values hang on the gap, and the coefficient above all on the assumption that electrons and holes have the same relaxation time. At 300 and 600 K they hold only for a perfect crystal, since a real one's defects can outnumber so few carriers.", "A Seebeck coefficient is also null where the Fermi level would lie over 0.5 eV beyond the gap, which wasn't calculated.", "The highest power factor is sought among the dopings of 10¹⁷ to 10²¹ per cm³ that give the coefficient the carriers' own sign, and leave the Fermi level within 0.5 eV of the gap. At 600 and 900 K its coefficient is under 100 μV/K in size, so the carriers' own conduction of heat would leave a poor thermoelectric."]}, "run_times": {"this_property": ["r²SCAN single point, 2 runs (6 atoms): 6 s (64 k-points) and 9 s (243 k-points) on 4 vCPUs (AMD EPYC).", "r²SCAN single point with band energies, 2 runs (6 atoms, 147 k-points): 8 s (bands at 12 k-points) and 14 s (bands at 92 k-points) on 4 vCPUs (AMD EPYC).", "r²SCAN+SOC single point with band energies, 4 runs (6 atoms, 100 k-points): from 14 s (bands at 30 k-points) to 24 s (bands at 105 k-points) on 16 vCPUs (AMD EPYC), summing to 80 s.", "r²SCAN+SOC single point with band energies, 3 runs (6 atoms, 100 k-points, bands at 196 k-points): 2.0 to 4.2 min each on 4 vCPUs (Intel Xeon), summing to 8.7 min.", "BoltzTraP2, band interpolation and Boltzmann transport, 3 runs (6 atoms, 12 bands): from 23 s (869 irreducible k-points) to 40 s (722 irreducible k-points) on 4 vCPUs (AMD EPYC), summing to 1.7 min.", "BoltzTraP2, band interpolation and search for valleys (6 atoms, 12 bands, 287 irreducible k-points): 9 s on 4 vCPUs (Intel Xeon).", "Together these used 66 vCPU-minutes."]}}